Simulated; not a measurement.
{"subject": "Diffusion of N as an interstitial along the Σ5 (310)[001] symmetric tilt boundary of RuAl (CsCl type)", "series": ["Interstitials diffusing along the Σ5 (310)[001] symmetric tilt boundary of RuAl (CsCl type), in which the moving element changes", "Diffusion of N as an interstitial along grain boundaries of RuAl (CsCl type), in which the boundary changes"], "method": "Plane-wave PAW r²SCAN, at a cutoff of 510 eV, with no spin–orbit coupling, zero-point energy, tunnelling or entropy. The periodic cell has 156 sites and one defect, 8.9 Å from its images. Its size is fixed, as are the atoms at its second boundary, 12.5 Å away. The perfect crystal's cell has 128 sites, and meshes that are about as dense. A learned potential proposed the defect's forms and the hops between them, some of several atoms at once, within about 4.5 Å of the boundary. An optimiser of ours then relaxed on r²SCAN's forces the forms that might be lowest, and the forms and saddles of the lowest routes, aiming at 0.03 eV/Å, on 4 k-points and with a Gaussian smearing of 0.25 eV. Those runs had no spin. Hops in which atoms pass from site to site in a ring round the cell, or that take an antisite about half its width from the rest of the defect, were left out. Each relaxed hop was traced from end to end, in steps that move no atom by more than about 1 Å, so a short one may have no points but its ends and its top. No frequencies were calculated. Each energy is a single point on 26 k-points, with a search for lower electronic states, extrapolated from a smearing of 0.15 eV. There the program solves a few k-points and interpolates to the rest, and the search's trials take a coarser mesh. The other methods are such single points on r²SCAN's deciding structures, on 26 k-points, scaled to their own volume of RuAl: PBEsol (480 eV, lengths × 0.9975) and RPBE (480 eV, lengths × 1.0131). Lengths, charges and moments are r²SCAN's. A route is a chain of hops that carries N on without end, at least partly along the named direction, and its migration barrier is its highest point over that defect's lowest form. Each migration barrier counts from the lowest state in its own cell, so where the boundary binds the mover it can have a higher one than the crystal and still carry more.", "known_errors": "In random cases without a gap, a second search, twice as hard and on another potential, changed the easiest direction's value by 0.03 eV on average (2% of the mean value), and by over 0.1 eV in 4 of 32, and the other direction's by 0.02 eV on average (1% of the mean value), and by over 0.1 eV in 3 of 32. In tests, mostly of metals' grain boundaries, a new search in a cell of about twice the area changed the easiest direction's value by 0.15 eV on average (8% of the mean value), and by over 0.1 eV in 7 of 12, and the other direction's by 0.13 eV on average (6% of the mean value), and by over 0.1 eV in 3 of 11. One ordered boundary or interface at 0 K isn't a real one, which is more disordered and has many routes.", "lab_check": "Too few measurements could be compared to pass or fail our migration barriers in conducting compounds. The mean error of r²SCAN was 1.56 eV for 3 loosely measured activation energies of guests in films of TiN (205% of their size, with all of ours too high). Such measurements disagree widely, and a film may have open gaps between its grains.", "clean_boundary": {"method": "r²SCAN", "crystal": "CsCl type", "sigma": 5, "disorientation_deg": 36.87, "energy_J_m2": 1.424, "excess_volume_A": 0.25, "work_of_separation_J_m2": 3.66, "roomiest_hole_radius_A": 2.05, "roomiest_hole_radius_in_the_bulk_A": 1.67, "repeat_in_coincidence_cells": 1, "found_by": "A search of 759 trials on interatomic potentials, ranked by the learned PET-MAD, varied the grains' slide, the boundary's number of atoms and its repeat, at the crystal's composition. r²SCAN relaxed the lowest candidates, and this is the lowest of those that ended soundly, or the simplest that ties with it."}, "in_the_perfect_crystal": [{"defect": "N as an interstitial", "searched": {"PET-MAD": {"starts": 23, "forms": 2, "paths": 15}, "r²SCAN": {"forms": 2, "paths": 1}}, "forms": [{"form": "A", "N": {"neighbours_A": {"Al": [1.83, 1.83], "Ru": [2.1, 2.1, 2.1, 2.1]}, "next_atom_beyond_those_A": 3.36, "Voronoi_volume_A3": 8.0, "Bader_charge_e": -1.76}, "over_the_lowest_form_eV": {"r²SCAN": 0.0}}, {"form": "B", "N": {"neighbours_A": {"Ru": [1.79, 1.79], "Al": [2.21, 2.21, 2.21, 2.21]}, "next_atom_beyond_those_A": 3.33, "Voronoi_volume_A3": 8.7, "Bader_charge_e": -1.59}, "over_the_lowest_form_eV": {"r²SCAN": 1.58}}], "main_hops": [{"hop": 1, "between_forms": ["A", "B"], "atoms_that_move_A": [["N", 1.49]], "N_at_the_top": {"neighbours_A": {"Ru": [1.83, 1.83], "Al": [1.97, 1.97]}, "next_atom_beyond_those_A": 2.59, "Voronoi_volume_A3": 8.9, "Bader_charge_e": -1.58}, "top_over_its_two_ends_eV": {"r²SCAN": [1.97, 0.39]}, "top_over_the_lowest_form_eV": {"r²SCAN": 1.97}}], "lowest_route_in_any_direction": {"hops_in_a_repeat": 2, "repeat_A": 2.98, "highest_hop": 1, "migration_barrier_eV": {"r²SCAN": 1.97, "PBEsol": 1.8, "RPBE": 1.64}}}], "at_the_boundary": [{"defect": "N as an interstitial", "searched": {"PET-MAD": {"starts": 176, "forms": 49, "paths": 430}, "r²SCAN": {"forms": 12, "paths": 14, "further_tops_looked_at": 15}}, "forms": [{"form": "A", "N": {"height_A": 1.24, "neighbours_A": {"Al": [1.8, 1.83, 1.9], "Ru": [2.11, 2.11]}, "next_atom_beyond_those_A": 3.33, "Voronoi_volume_A3": 9.7, "Bader_charge_e": -2.1}, "over_the_lowest_form_eV": {"r²SCAN": 0.0}}, {"form": "B", "N": {"height_A": 0.74, "neighbours_A": {"Al": [1.97, 1.97, 1.98, 1.98], "Ru": [2.32, 2.41]}, "next_atom_beyond_those_A": 3.04, "Voronoi_volume_A3": 9.5, "Bader_charge_e": -2.26}, "over_the_lowest_form_eV": {"r²SCAN": 0.34}}, {"form": "C", "N": {"height_A": 0.58, "neighbours_A": {"Al": [1.98, 1.98, 2.22, 2.22, 2.4, 2.41], "Ru": [2.21, 2.36]}, "next_atom_beyond_those_A": 3.28, "Voronoi_volume_A3": 9.2, "Bader_charge_e": -2.22}, "over_the_lowest_form_eV": {"r²SCAN": 0.54}}, {"form": "D", "N": {"height_A": 0.22, "neighbours_A": {"Ru": [1.97, 1.97, 2.03, 2.05], "Al": [2.3, 2.3]}, "next_atom_beyond_those_A": 2.78, "Voronoi_volume_A3": 9.4, "Bader_charge_e": -1.24}, "over_the_lowest_form_eV": {"r²SCAN": 0.71}}, {"form": "E", "N": {"height_A": 0.8, "neighbours_A": {"Ru": [1.98, 1.98, 2.11, 2.25], "Al": [2.09, 2.1]}, "next_atom_beyond_those_A": 2.88, "Voronoi_volume_A3": 9.5, "Bader_charge_e": -1.37}, "over_the_lowest_form_eV": {"r²SCAN": 0.76}}, {"form": "F", "N": {"height_A": 1.38, "neighbours_A": {"Ru": [2.0, 2.0, 2.18, 2.19], "Al": [2.07, 2.07]}, "next_atom_beyond_those_A": 3.05, "Voronoi_volume_A3": 9.6, "Bader_charge_e": -1.39}, "over_the_lowest_form_eV": {"r²SCAN": 0.78}}, {"form": "G", "N": {"height_A": 0.86, "neighbours_A": {"Al": [1.8, 1.8], "Ru": [2.05, 2.08, 2.1]}, "next_atom_beyond_those_A": 3.13, "Voronoi_volume_A3": 9.4, "Bader_charge_e": -1.77}, "over_the_lowest_form_eV": {"r²SCAN": 1.33}}], "main_hops": [{"hop": 1, "between_forms": ["B", "A"], "atoms_that_move_A": [["N", 1.85]], "N_at_the_top": {"height_A": 0.83, "neighbours_A": {"Al": [1.84, 1.88, 1.96], "Ru": [2.09]}, "next_atom_beyond_those_A": 2.56, "Voronoi_volume_A3": 9.7, "Bader_charge_e": -2.12}, "top_over_its_two_ends_eV": {"r²SCAN": [0.65, 0.99]}, "top_over_the_lowest_form_eV": {"r²SCAN": 0.99}}, {"hop": 2, "between_forms": ["F", "E"], "atoms_that_move_A": [["N", 1.49]], "N_at_the_top": {"height_A": 1.31, "neighbours_A": {"Ru": [1.97, 1.97, 2.04], "Al": [2.35, 2.35, 2.42, 2.42]}, "next_atom_beyond_those_A": 2.83, "Voronoi_volume_A3": 9.9, "Bader_charge_e": -1.24}, "top_over_its_two_ends_eV": {"r²SCAN": [0.47, 0.49]}, "top_over_the_lowest_form_eV": {"r²SCAN": 1.25}}, {"hop": 3, "between_forms": ["C", "G"], "atoms_that_move_A": [["N", 1.66]], "N_at_the_top": {"height_A": 0.67, "neighbours_A": {"Al": [1.86, 1.86], "Ru": [2.02, 2.05]}, "next_atom_beyond_those_A": 2.53, "Voronoi_volume_A3": 9.6, "Bader_charge_e": -1.88}, "top_over_its_two_ends_eV": {"r²SCAN": [1.24, 0.45]}, "top_over_the_lowest_form_eV": {"r²SCAN": 1.78}}, {"hop": 4, "between_forms": ["D", "G"], "atoms_that_move_A": [["N", 1.81]], "N_at_the_top": {"height_A": 0.45, "neighbours_A": {"Al": [1.88, 1.88], "Ru": [1.97, 2.0]}, "next_atom_beyond_those_A": 2.47, "Voronoi_volume_A3": 9.2, "Bader_charge_e": -1.71}, "top_over_its_two_ends_eV": {"r²SCAN": [1.31, 0.7]}, "top_over_the_lowest_form_eV": {"r²SCAN": 2.03}}, {"hop": 5, "between_forms": ["B", "E"], "atoms_that_move_A": [["N", 3.76]], "N_at_the_top": {"height_A": 0.95, "neighbours_A": {"Al": [1.88, 1.88], "Ru": [1.93, 1.95]}, "next_atom_beyond_those_A": 2.59, "Voronoi_volume_A3": 9.6, "Bader_charge_e": -1.72, "moment_muB": 0.07}, "top_over_its_two_ends_eV": {"r²SCAN": [1.99, 1.58]}, "top_over_the_lowest_form_eV": {"r²SCAN": 2.33}}], "lowest_route_along_[001]": {"hops_in_a_repeat": 2, "repeat_A": {"[001]": 2.98, "[1-30]": 0.0}, "highest_hop": 1, "migration_barrier_eV": {"r²SCAN": 0.99, "PBEsol": 0.88, "RPBE": 0.87}}, "lowest_route_along_[1-30]": {"hops_in_a_repeat": 6, "repeat_A": {"[001]": 0.0, "[1-30]": 9.43}, "highest_hop": 5, "migration_barrier_eV": {"r²SCAN": 2.33, "PBEsol": 2.07, "RPBE": 2.03}}}], "result": {"in the perfect crystal": {"migration_barrier_eV": {"r²SCAN": 1.97, "PBEsol": 1.8, "RPBE": 1.64}}, "along [001]": {"migration_barrier_eV": {"r²SCAN": 0.99, "PBEsol": 0.88, "RPBE": 0.87}}, "along [1-30]": {"migration_barrier_eV": {"r²SCAN": 2.33, "PBEsol": 2.07, "RPBE": 2.03}}, "segregation_energy_eV_negative_if_bound": {"r²SCAN": -0.65, "PBEsol": -0.69, "RPBE": -0.73}, "easiest_top_over_the_lowest_state_in_the_perfect_crystal_eV": {"r²SCAN": 0.34, "PBEsol": 0.19, "RPBE": 0.14}, "easiest_direction_less_the_perfect_crystal_eV": {"r²SCAN": -0.98, "PBEsol": -0.92, "RPBE": -0.77}, "agreement": "The methods agree on the sign. In r²SCAN, PBEsol and RPBE the migration barrier is lower along the boundary. They span 0.21 eV, or 21% of the largest.", "with_the_segregation_energy_counted": {"about": "That difference plus the segregation energy is the change in the activation energy of the flux that this defect carries, while it's dilute and in equilibrium with the perfect crystal. A strongly bound one soon fills its sites, and then gains less. Another defect may carry more.", "easiest_direction_less_the_perfect_crystal_eV": {"r²SCAN": -1.63, "PBEsol": -1.61, "RPBE": -1.5}, "agreement": "The methods agree on the sign. In r²SCAN, PBEsol and RPBE that flux has a lower activation energy along the boundary. They span 0.13 eV, or 8% of the largest."}, "log10_rates": {"about": "The common logarithm of (kT/h) exp(−E/kT), per second, with that migration barrier as E. The prefactor is assumed, and entropies and correlation are left out, so it may be off by a few powers of ten. It's for a defect that is already there.", "at_100_C": {"easiest direction": {"r²SCAN": -0.5, "PBEsol": 1.0, "RPBE": 1.1, "spread": 1.6}, "perfect crystal": {"r²SCAN": -13.7, "PBEsol": -11.4, "RPBE": -9.3, "spread": 4.4}}, "at_400_C": {"easiest direction": {"r²SCAN": 5.7, "PBEsol": 6.6, "RPBE": 6.6, "spread": 0.9}, "perfect crystal": {"r²SCAN": -1.6, "PBEsol": -0.3, "RPBE": 0.9, "spread": 2.5}}}}, "structures": {"of": "N as an interstitial, at the boundary, relaxed in r²SCAN", "cell_A": [[8.9491, 0.0, 0.0], [0.0, 9.4332, 0.0], [0.0, 0.0, 25.0331]], "boundary_at_z_A": 12.52, "symbols": "Ru Al Ru Al Al Ru Al Ru Ru Al Ru Al Al Ru Al Ru Ru Al Ru Al Al Ru Al Ru Ru Al Al Ru Ru Al Ru Al Al Ru Al Ru Ru Al Al Ru Al Ru Al Ru Al Ru Ru Al Ru Al Ru Al Al Ru Ru Al Ru Al Al Ru Al Ru Ru Al Al Ru Al Ru Ru Al Al Ru Ru Al Ru Al Al Ru Al Ru Ru Al Al Ru Al Ru Al Ru Al Ru Ru Al Ru Al Ru Al Al Ru Ru Al Ru Al Al Ru Al Ru Ru Al Al Ru Al Ru Ru Al Al Ru Ru Al Ru Al Al Ru Al Ru Ru Al Al Ru Al Ru Al Ru Al Ru Ru Al Ru Al Ru Al Al Ru Ru Al Ru Al Al Ru Al Ru Ru Al Al Ru Al Ru N", "lowest_form_A": [[1.49, 8.68, 0.61], [0.0, 4.1, 0.86], [1.49, 5.92, 1.69], [0.0, 0.98, 1.96], [0.0, 8.63, 23.53], [1.49, 3.82, 23.87], [0.0, 1.79, 24.47], [0.0, 6.54, 24.73], [4.47, 8.68, 0.61], [2.98, 4.1, 0.86], [4.47, 5.92, 1.69], [2.98, 0.98, 1.96], [2.98, 8.63, 23.53], [4.47, 3.82, 23.87], [2.98, 1.79, 24.47], [2.98, 6.54, 24.73], [7.46, 8.68, 0.61], [5.97, 4.1, 0.86], [7.46, 5.92, 1.69], [5.97, 0.98, 1.96], [5.97, 8.63, 23.53], [7.46, 3.82, 23.87], [5.97, 1.79, 24.47], [5.97, 6.54, 24.73], [1.49, 2.95, 2.53], [0.0, 7.75, 2.62], [0.0, 4.8, 3.61], [1.49, 0.09, 3.68], [1.49, 6.7, 4.47], [0.0, 2.01, 4.53], [1.49, 3.85, 5.47], [0.0, 8.53, 5.54], [0.0, 5.77, 6.34], [1.49, 1.01, 6.42], [0.0, 2.85, 7.37], [1.49, 7.59, 7.4], [1.5, 4.78, 8.18], [0.0, 0.07, 8.31], [0.0, 6.56, 9.27], [1.49, 1.93, 9.35], [0.0, 3.89, 9.93], [1.49, 8.43, 10.2], [0.0, 0.74, 11.08], [1.53, 5.48, 11.24], [0.0, 7.47, 11.92], [0.0, 2.91, 12.16], [1.52, 0.91, 13.16], [0.0, 5.27, 13.27], [1.51, 3.57, 14.18], [0.0, 8.71, 14.41], [1.47, 6.52, 15.18], [0.0, 1.79, 15.18], [0.0, 4.6, 16.15], [1.5, 9.38, 16.2], [1.5, 2.75, 17.03], [0.0, 7.49, 17.12], [1.48, 5.59, 18.01], [0.0, 0.9, 18.07], [0.0, 3.66, 18.9], [1.5, 8.43, 18.97], [0.0, 6.57, 19.93], [1.5, 1.83, 19.93], [1.49, 4.62, 20.77], [0.0, 9.34, 20.83], [0.0, 2.83, 21.82], [1.49, 7.46, 21.88], [0.0, 5.49, 22.54], [1.49, 0.96, 22.7], [4.47, 2.95, 2.53], [2.98, 7.75, 2.62], [2.98, 4.8, 3.61], [4.47, 0.09, 3.68], [4.47, 6.7, 4.47], [2.98, 2.01, 4.53], [4.47, 3.85, 5.47], [2.98, 8.53, 5.54], [2.98, 5.78, 6.34], [4.48, 1.01, 6.42], [2.98, 2.84, 7.37], [4.48, 7.6, 7.4], [4.48, 4.79, 8.19], [2.98, 0.08, 8.3], [2.99, 6.57, 9.27], [4.48, 1.93, 9.34], [3.0, 3.89, 9.94], [4.48, 8.46, 10.17], [2.98, 0.78, 11.04], [4.48, 5.56, 11.32], [3.0, 7.58, 11.9], [3.04, 2.95, 12.18], [4.48, 0.81, 13.16], [2.96, 5.42, 13.4], [4.48, 3.58, 14.19], [2.97, 8.48, 14.46], [4.48, 6.51, 15.14], [3.0, 1.74, 15.16], [2.98, 4.64, 16.15], [4.48, 9.36, 16.19], [4.48, 2.75, 17.02], [2.99, 7.46, 17.09], [4.48, 5.59, 18.02], [2.99, 0.9, 18.07], [2.99, 3.67, 18.9], [4.48, 8.42, 18.97], [2.98, 6.56, 19.91], [4.47, 1.83, 19.93], [4.47, 4.62, 20.77], [2.99, 9.34, 20.83], [2.98, 2.84, 21.82], [4.47, 7.46, 21.87], [2.98, 5.5, 22.54], [4.47, 0.96, 22.7], [7.46, 2.95, 2.53], [5.97, 7.75, 2.62], [5.96, 4.8, 3.61], [7.46, 0.09, 3.68], [7.46, 6.7, 4.47], [5.97, 2.01, 4.53], [7.46, 3.85, 5.47], [5.97, 8.53, 5.54], [5.97, 5.78, 6.34], [7.46, 1.01, 6.42], [5.97, 2.84, 7.37], [7.46, 7.59, 7.4], [7.46, 4.78, 8.18], [5.98, 0.08, 8.3], [5.96, 6.57, 9.27], [7.47, 1.93, 9.35], [5.95, 3.89, 9.94], [7.47, 8.43, 10.2], [5.98, 0.78, 11.04], [7.42, 5.48, 11.24], [5.95, 7.58, 11.9], [5.91, 2.95, 12.18], [7.43, 0.91, 13.16], [5.99, 5.42, 13.4], [7.44, 3.57, 14.18], [5.98, 8.48, 14.46], [7.48, 6.52, 15.18], [5.95, 1.74, 15.16], [5.97, 4.64, 16.15], [7.46, 9.38, 16.2], [7.45, 2.75, 17.02], [5.97, 7.46, 17.09], [7.47, 5.59, 18.01], [5.96, 0.9, 18.07], [5.97, 3.67, 18.9], [7.46, 8.43, 18.97], [5.97, 6.56, 19.91], [7.46, 1.83, 19.93], [7.46, 4.62, 20.77], [5.96, 9.34, 20.83], [5.96, 2.83, 21.82], [7.46, 7.46, 21.88], [5.97, 5.5, 22.54], [7.46, 0.96, 22.7], [0.0, 7.03, 13.76]], "top_of_the_easiest_route_A": [[1.49, 8.68, 0.61], [0.0, 4.1, 0.86], [1.49, 5.92, 1.69], [0.0, 0.98, 1.96], [0.0, 8.63, 23.53], [1.49, 3.82, 23.87], [0.0, 1.79, 24.47], [0.0, 6.54, 24.73], [4.47, 8.68, 0.61], [2.98, 4.1, 0.86], [4.47, 5.92, 1.69], [2.98, 0.98, 1.96], [2.98, 8.63, 23.53], [4.47, 3.82, 23.87], [2.98, 1.79, 24.47], [2.98, 6.54, 24.73], [7.46, 8.68, 0.61], [5.97, 4.1, 0.86], [7.46, 5.92, 1.69], [5.97, 0.98, 1.96], [5.97, 8.63, 23.53], [7.46, 3.82, 23.87], [5.97, 1.79, 24.47], [5.97, 6.54, 24.73], [1.49, 2.96, 2.54], [-0.0, 7.75, 2.62], [-0.0, 4.81, 3.62], [1.49, 0.11, 3.68], [1.49, 6.72, 4.48], [-0.0, 2.04, 4.53], [1.49, 3.88, 5.48], [-0.01, 8.56, 5.54], [-0.01, 5.8, 6.36], [1.48, 1.05, 6.42], [-0.0, 2.9, 7.38], [1.48, 7.64, 7.39], [1.49, 4.84, 8.22], [-0.01, 0.14, 8.28], [-0.02, 6.62, 9.26], [1.48, 2.0, 9.33], [-0.0, 3.96, 9.99], [1.48, 8.5, 10.14], [0.01, 0.82, 11.02], [1.46, 5.68, 11.24], [-0.08, 7.66, 11.86], [-0.01, 2.91, 12.2], [1.53, 0.88, 13.15], [-0.05, 5.27, 13.33], [1.5, 3.52, 14.23], [0.08, 8.46, 14.4], [1.49, 6.43, 15.22], [0.01, 1.68, 15.16], [0.01, 4.58, 16.18], [1.5, 9.32, 16.2], [1.5, 2.69, 17.02], [0.01, 7.4, 17.11], [1.5, 5.54, 18.05], [0.0, 0.86, 18.07], [0.01, 3.62, 18.9], [1.5, 8.39, 18.96], [0.01, 6.54, 19.93], [1.5, 1.8, 19.93], [1.5, 4.59, 20.78], [0.0, 9.31, 20.83], [0.0, 2.82, 21.82], [1.5, 7.44, 21.88], [0.0, 5.48, 22.54], [1.49, 0.95, 22.7], [4.47, 2.96, 2.54], [2.98, 7.75, 2.63], [2.98, 4.81, 3.62], [4.47, 0.11, 3.68], [4.47, 6.72, 4.48], [2.98, 2.04, 4.53], [4.47, 3.88, 5.48], [2.98, 8.56, 5.54], [2.98, 5.8, 6.36], [4.47, 1.06, 6.42], [2.97, 2.9, 7.38], [4.47, 7.64, 7.39], [4.46, 4.84, 8.23], [2.98, 0.14, 8.28], [2.99, 6.62, 9.28], [4.46, 2.01, 9.35], [2.96, 3.98, 10.02], [4.47, 8.52, 10.16], [2.96, 0.83, 11.01], [4.46, 5.65, 11.37], [2.99, 7.7, 11.91], [3.03, 2.94, 12.22], [4.47, 0.74, 13.12], [2.94, 5.36, 13.38], [4.49, 3.53, 14.22], [2.99, 8.44, 14.48], [4.47, 6.46, 15.06], [3.01, 1.69, 15.16], [3.0, 4.59, 16.18], [4.5, 9.31, 16.19], [4.5, 2.7, 17.02], [3.0, 7.4, 17.09], [4.49, 5.55, 18.02], [3.0, 0.86, 18.07], [3.0, 3.62, 18.9], [4.49, 8.38, 18.96], [2.99, 6.53, 19.92], [4.49, 1.8, 19.93], [4.48, 4.6, 20.77], [2.99, 9.31, 20.83], [2.99, 2.82, 21.82], [4.48, 7.44, 21.88], [2.99, 5.48, 22.54], [4.48, 0.95, 22.7], [7.46, 2.96, 2.54], [5.96, 7.75, 2.63], [5.96, 4.81, 3.62], [7.45, 0.11, 3.68], [7.45, 6.72, 4.48], [5.96, 2.04, 4.53], [7.45, 3.88, 5.48], [5.96, 8.56, 5.54], [5.96, 5.81, 6.36], [7.45, 1.06, 6.41], [5.96, 2.9, 7.38], [7.45, 7.64, 7.39], [7.44, 4.83, 8.22], [5.96, 0.14, 8.28], [5.95, 6.62, 9.28], [7.46, 2.0, 9.34], [5.94, 3.95, 10.0], [7.44, 8.52, 10.14], [5.96, 0.84, 11.01], [7.42, 5.6, 11.26], [5.96, 7.67, 11.92], [5.96, 2.93, 12.22], [7.47, 0.75, 13.12], [6.01, 5.38, 13.39], [7.45, 3.5, 14.24], [6.0, 8.41, 14.47], [7.48, 6.44, 15.17], [5.98, 1.66, 15.15], [5.98, 4.61, 16.16], [7.49, 9.3, 16.18], [7.46, 2.69, 17.02], [5.98, 7.4, 17.07], [7.47, 5.54, 18.04], [5.98, 0.85, 18.06], [5.98, 3.62, 18.9], [7.46, 8.38, 18.97], [5.97, 6.53, 19.92], [7.46, 1.79, 19.93], [7.46, 4.6, 20.77], [5.97, 9.31, 20.83], [5.97, 2.82, 21.82], [7.46, 7.44, 21.88], [5.97, 5.48, 22.54], [7.46, 0.95, 22.7], [0.76, -2.47, 13.34]]}, "run_times": ["search for forms and paths on the learned potential PET-MAD (157 atoms): 3,102 s on 16 vCPUs (AMD EPYC).", "r²SCAN relaxations of forms, paths and saddles in the DFT code, 34 runs (129 to 157 atoms): 217 to 1,797 s each on 8 vCPUs (AMD EPYC, Intel Xeon).", "search for forms and paths on the learned potential PET-MAD, 13 runs (129 to 157 atoms): 3 to 2,841 s each on 8 vCPUs (AMD EPYC, Intel Xeon).", "r²SCAN single point, with a search for lower electronic states, in the DFT code, 16 runs (129 to 157 atoms): 36 to 66 s each on one H100.", "PBEsol stresses of the perfect crystal, for its lattice, in the DFT code (2 atoms): 5 s on 16 vCPUs (AMD EPYC).", "PBEsol single point, with a search for lower electronic states, in the DFT code, 6 runs (129 to 157 atoms): 22 to 31 s each on one H100.", "RPBE stresses of the perfect crystal, for its lattice, in the DFT code (2 atoms): 5 s on 16 vCPUs (AMD EPYC).", "RPBE single point, with a search for lower electronic states, in the DFT code, 6 runs (129 to 157 atoms): 26 to 40 s each on one H100.", "r²SCAN single point, with a search for lower electronic states, in the DFT code (128 atoms): 307 s on 16 vCPUs (AMD EPYC).", "PBEsol single point, with a search for lower electronic states, in the DFT code (128 atoms): 22 s on one H200.", "RPBE single point, with a search for lower electronic states, in the DFT code (128 atoms): 21 s on one H200."]}